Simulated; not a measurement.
{"material": "Pm-3m ZrRu(110) on P6₃/m Si₃N₄(10-10)", "family": "metals on semiconductors and insulators", "design": {"substrate": "Si3N4", "film": "ZrRu", "fit": 1}, "method": "One abrupt interface between two stoichiometric slabs in vacuum, at 0 K, with the film strained to the substrate. Indices are on the axes of each space group's standard setting. Each crystal was relaxed beforehand in r²SCAN+rVV10 in VASP. The learned potential PET-MAD ranked its faces and endings, and with D3 chose the arrangement, and but for magnetic metals and some other magnets set the film's thinning and inner displacements and each slab's far face, which DFT holds as they are. r²SCAN+rVV10 in our DFT code (PAW, 480 eV, dipole correction) relaxed up to 6 Å on each side of the interface, and the same atoms of each slab alone, for up to three pairs of endings. The values are those of the pair with the highest work of separation less the cost of its two cuts, which is the potential's less what the bare slabs gain in DFT. Band edges are those of the unstrained bulk crystals in HSE06, plus any spin–orbit shift from r²SCAN in VASP, lined up by the atoms' potentials in each slab's middle, and followed to the interface along any field there.", "check_against_measurements": {"summary": "The barriers were compared with published measurements on 249 pairs, whatever face was measured and with a pair's two barriers related by its measured gap, and were 0.45 eV off for electrons and 0.53 for holes (root mean square), with the largest misses on wide gaps. Their differences between two substrates under one metal beat predicting none, though for electrons only narrowly without the gaps of over 5 eV, but those between two metals on one substrate didn't: they were 0.44 eV off against 0.38, though 70% of those measured at 0.2 eV or more had the right sign. The works were compared with those of 62 pairs, mostly from liquid drops on ceramics or glass and then raised by 28% (the median by which the solid metals' calculated surface energies exceed their liquids' measured surface tensions), and were 0.76 J/m² too high on average, most of all on nitrides, SiC and diamond, and their differences were worse than predicting none (1.04 against 0.54 J/m²). The dipole is unchecked. Where two metals' barriers were calculated to differ by 0.65 eV or more, the measured difference was typically a third of that, so a ranking of metals is the calculation's, and may not hold in real contacts. The 25 electron barriers that were calculated at 0.6 eV or less, with 1.5 eV or more for holes, were 0.5 eV too low on average. About a fifth of the library was added after this comparison: most of its magnets, ordered alloys and semimetals, every crystal of over 24 atoms, and those with Pr, Nd or a noble gas. Eleven electron barriers with those metals, seven of them Cr's, were then 0.77 eV off, or 0.43 without Cr on BN, which was 2.2 eV too low. Three more were stopped unfinished.", "properties": {"electron barrier": {"bar": "missed, with an error in a change of substrate of 0.63 eV, against a bar of 0.40 and 1.31 for predicting no change", "least_change_taken_as_resolved": "0.65 eV"}, "hole barrier": {"bar": "missed, with an error in a change of substrate of 0.80 eV, against a bar of 0.40 and 1.71 for predicting no change", "least_change_taken_as_resolved": "0.8 eV"}}, "failed": {"a barrier's change between two metals on one substrate": "an error of 0.44 eV, against a bar of 0.40 and 0.38 for predicting no change", "work of separation": "an error in a change of 1.04 J/m², against a bar of 0.45 and 0.54 for predicting no change"}}, "known_limit": "Against measurements of liquid metals on crystals with a gap, this method's works of separation did worse than predicting no change. They are those of ideal, clean faces, and can be many times the measured ones, above all on diamond, SiC and nitrides.", "warnings": ["Nothing tests how far the two crystals would react in time, or whether this interface could be grown. Other faces, endings or oxygen contents can give very different values."], "caution": "Some of these results are doubtful; see the notes after them.", "substrate": {"formula": "Si3N4", "space_group": "P6_3/m", "lattice_lengths_A": [7.597, 7.597, 2.903], "face": "(10-10)", "cells_in_the_ending": 1, "outer_planes_before_relaxing": "Si, N₃ at 0.6 Å, Si at 1.1 Å, Si at 1.5 Å", "on_the_relaxed_bare_face": "each element's outermost atom lies at a depth of 0.0 Å for N and 0.1 Å for Si", "hse06_gap_eV": 5.79, "r2scan_rvv10_gap_without_spin_orbit_coupling_eV": 4.97, "spin_orbit_coupling_included": false, "bare_ionisation_energy_eV": 7.52, "bare_electron_affinity_eV": 1.73}, "film": {"formula": "ZrRu", "space_group": "Pm-3m", "lattice_lengths_A": [3.254, 3.254, 3.254], "face": "(110)", "cells_in_the_ending": 1, "outer_planes_before_relaxing": "ZrRu, ZrRu at 2.3 Å", "on_the_relaxed_bare_face": "each element's outermost atom lies at a depth of 0.0 Å for Zr and 0.2 Å for Ru", "note": "The lattice lengths are the unstrained crystal's, and the bare levels the strained film's.", "bare_work_function_eV": 4.31}, "fit": "3 cells of ZrRu(110) on 2 of Si₃N₄(10-10), with [1-11] along [0001], in 44.1 Å² and 114 atoms; the film is strained by +3.0% and −4.7% in the plane and +0.5% along its normal", "values": {"electron_barrier_eV": 3.46, "hole_barrier_eV": 2.33, "work_of_separation_J_per_m2": 3.54, "shortest_distance_across_A": 2.12, "interface_dipole_eV": -0.89}, "standard_errors": {}, "definitions": {"electron_barrier_eV": "The substrate's conduction edge less the Fermi level.", "hole_barrier_eV": "The Fermi level less the substrate's valence edge.", "work_of_separation_J_per_m2": "The energy to part the interface into two relaxed slabs, with the film still strained.", "shortest_distance_across_A": "The shortest distance between an atom of the substrate and one of the film.", "interface_dipole_eV": "How far joining raises the film's levels against the substrate's, from where a common vacuum level puts them."}, "search": ["the learned potential PET-MAD, with D3's dispersion, relaxed 32 placings, and has a work of separation of 3.87 J/m² for this one", "Si₃N₄ ends, before relaxing and in one cell of its face, in Si, N₃ at 0.6 Å, Si at 1.1 Å, Si at 1.5 Å", "ZrRu ends, before relaxing and in one cell of its face, in ZrRu, ZrRu at 2.3 Å"], "other_endings": [], "bonding": "shortest distance across 2.12 Å (Zr–N, the film's atom first); contacts within 1.17 times their covalent radii and 0.7 Å of both atoms' shortest: Zr–N 9.1 per nm² at 2.12–2.53 Å, Ru–N 4.5 per nm² at 2.34–2.39 Å, Ru–Si 6.8 per nm² at 2.51–2.62 Å, Zr–Si 6.8 per nm² at 2.70–2.78 Å", "structure": {"cell_A": [[5.805, 0.0, 0.0], [0.0, 7.597, 0.0], [0.0, 0.0, 43.2]], "symbols": "Si N N N Si Si N N Si Si N N N Si Si N N N Si Si N N Si Si N N N Si Si N N N Si Si N N Si Si N N N Si Si N N N Si Si N N Si Si N N N Si Si N N N Si Si N N Si Si N N N Si Si N N N Si Si N N Si Si N N N Si Zr Ru Zr Ru Zr Ru Zr Ru Zr Ru Zr Ru Zr Ru Zr Ru Zr Ru Zr Ru Zr Ru Zr Ru Zr Ru Zr Ru Zr Ru", "substrate_atoms": 84, "positions_from_the_learned_potential_A": [[0.72, 7.37, 7.24], [2.18, 3.79, 7.06], [2.18, 6.57, 7.18], [0.73, 1.39, 7.36], [2.18, 2.33, 7.77], [2.18, 5.01, 8.14], [0.73, 5.27, 9.09], [2.18, 2.35, 9.52], [0.73, 2.41, 10.47], [0.72, 5.4, 10.83], [2.18, 6.23, 11.27], [0.73, 1.01, 11.49], [0.73, 3.8, 11.49], [2.18, 0.22, 11.98], [0.73, 3.58, 13.21], [2.18, 7.6, 13.69], [2.18, 2.78, 13.71], [0.73, 5.17, 13.91], [2.18, 6.0, 14.36], [2.18, 1.38, 14.74], [0.73, 1.41, 15.68], [2.18, 6.19, 16.09], [0.73, 6.22, 17.04], [0.73, 1.59, 17.41], [2.18, 2.43, 17.86], [0.73, 4.82, 18.06], [0.73, 0.0, 18.08], [2.18, 4.01, 18.56], [0.73, 7.38, 19.79], [2.19, 3.81, 20.27], [2.18, 6.59, 20.33], [0.73, 1.38, 20.48], [2.2, 2.21, 20.89], [2.18, 5.17, 21.34], [0.72, 5.18, 22.27], [2.23, 2.4, 22.61], [0.74, 2.29, 23.47], [0.72, 5.1, 23.98], [2.14, 5.94, 24.56], [0.7, 0.65, 23.97], [0.79, 3.53, 24.66], [2.07, 0.08, 24.83], [3.63, 7.37, 7.24], [5.08, 3.79, 7.06], [5.08, 6.57, 7.18], [3.63, 1.39, 7.36], [5.08, 2.33, 7.77], [5.08, 5.01, 8.14], [3.63, 5.27, 9.09], [5.08, 2.35, 9.52], [3.63, 2.41, 10.47], [3.63, 5.4, 10.83], [5.08, 6.23, 11.27], [3.63, 1.01, 11.49], [3.63, 3.8, 11.49], [5.08, 0.22, 11.98], [3.63, 3.58, 13.21], [5.08, 7.6, 13.69], [5.08, 2.78, 13.71], [3.63, 5.17, 13.91], [5.08, 6.0, 14.36], [5.08, 1.38, 14.74], [3.63, 1.41, 15.68], [5.08, 6.19, 16.09], [3.63, 6.22, 17.04], [3.63, 1.59, 17.41], [5.08, 2.43, 17.86], [3.63, 4.82, 18.06], [3.63, 0.0, 18.08], [5.08, 4.01, 18.56], [3.63, 7.38, 19.79], [5.07, 3.81, 20.27], [5.08, 6.58, 20.33], [3.64, 1.38, 20.45], [5.08, 2.22, 20.89], [5.06, 5.17, 21.33], [3.62, 5.19, 22.34], [5.06, 2.43, 22.61], [3.65, 2.32, 23.59], [3.63, 5.12, 24.09], [5.1, 5.92, 24.61], [3.63, 0.78, 24.46], [3.72, 3.54, 24.81], [5.19, 0.06, 24.99], [5.55, 3.33, 36.14], [2.65, 3.33, 35.88], [1.68, 2.06, 33.8], [0.71, 4.59, 33.79], [5.55, 3.33, 31.46], [2.65, 3.33, 31.46], [1.61, 2.13, 29.15], [0.7, 4.58, 29.09], [5.43, 3.37, 26.48], [2.55, 3.4, 26.71], [1.68, 5.87, 36.14], [4.59, 5.86, 35.88], [3.62, 4.6, 33.8], [2.65, 7.12, 33.79], [1.68, 5.86, 31.46], [4.58, 5.86, 31.46], [3.65, 4.55, 29.09], [2.66, 7.14, 29.15], [1.76, 5.86, 26.9], [4.59, 5.97, 26.97], [3.62, 0.8, 36.14], [0.72, 0.8, 35.88], [5.55, 7.13, 33.8], [4.58, 2.06, 33.79], [3.61, 0.79, 31.46], [0.71, 0.79, 31.46], [5.56, 7.12, 29.17], [4.58, 2.07, 29.14], [3.54, 0.93, 26.98], [0.65, 0.75, 26.97]], "relaxed_positions_A": [[0.72, 7.37, 7.24], [2.18, 3.79, 7.06], [2.18, 6.57, 7.18], [0.73, 1.39, 7.36], [2.18, 2.33, 7.77], [2.18, 5.01, 8.14], [0.73, 5.27, 9.09], [2.18, 2.35, 9.52], [0.73, 2.41, 10.47], [0.72, 5.4, 10.83], [2.18, 6.23, 11.27], [0.73, 1.01, 11.49], [0.73, 3.8, 11.49], [2.18, 0.22, 11.98], [0.73, 3.58, 13.21], [2.18, 7.6, 13.69], [2.18, 2.78, 13.71], [0.73, 5.17, 13.91], [2.18, 6.0, 14.36], [2.18, 1.38, 14.74], [0.73, 1.41, 15.68], [2.18, 6.19, 16.09], [0.73, 6.22, 17.04], [0.73, 1.59, 17.41], [2.18, 2.43, 17.86], [0.73, 4.82, 18.06], [0.73, 0.0, 18.08], [2.18, 4.01, 18.56], [0.73, 7.38, 19.79], [2.18, 3.82, 20.27], [2.18, 6.58, 20.32], [0.73, 1.39, 20.46], [2.19, 2.21, 20.9], [2.19, 5.18, 21.35], [0.72, 5.2, 22.29], [2.23, 2.38, 22.61], [0.73, 2.27, 23.46], [0.73, 5.11, 24.0], [2.15, 5.94, 24.61], [0.72, 0.64, 23.99], [0.73, 3.53, 24.59], [2.08, 0.1, 24.9], [3.63, 7.37, 7.24], [5.08, 3.79, 7.06], [5.08, 6.57, 7.18], [3.63, 1.39, 7.36], [5.08, 2.33, 7.77], [5.08, 5.01, 8.14], [3.63, 5.27, 9.09], [5.08, 2.35, 9.52], [3.63, 2.41, 10.47], [3.63, 5.4, 10.83], [5.08, 6.23, 11.27], [3.63, 1.01, 11.49], [3.63, 3.8, 11.49], [5.08, 0.22, 11.98], [3.63, 3.58, 13.21], [5.08, 7.6, 13.69], [5.08, 2.78, 13.71], [3.63, 5.17, 13.91], [5.08, 6.0, 14.36], [5.08, 1.38, 14.74], [3.63, 1.41, 15.68], [5.08, 6.19, 16.09], [3.63, 6.22, 17.04], [3.63, 1.59, 17.41], [5.08, 2.43, 17.86], [3.63, 4.82, 18.06], [3.63, 0.0, 18.08], [5.08, 4.01, 18.56], [3.63, 7.38, 19.79], [5.07, 3.82, 20.27], [5.07, 6.58, 20.32], [3.63, 1.39, 20.42], [5.07, 2.21, 20.89], [5.07, 5.18, 21.35], [3.63, 5.19, 22.36], [5.04, 2.39, 22.6], [3.64, 2.33, 23.62], [3.63, 5.11, 24.13], [5.1, 5.93, 24.65], [3.65, 0.79, 24.5], [3.7, 3.54, 24.84], [5.22, 0.07, 25.03], [5.72, 3.38, 36.22], [2.82, 3.37, 35.97], [1.85, 2.11, 33.89], [0.88, 4.63, 33.87], [5.71, 3.37, 31.54], [2.81, 3.37, 31.54], [1.76, 2.14, 29.23], [0.87, 4.63, 29.23], [5.61, 3.41, 26.5], [2.78, 3.48, 27.0], [1.85, 5.91, 36.22], [4.75, 5.9, 35.97], [3.78, 4.64, 33.89], [2.81, 7.16, 33.87], [1.84, 5.9, 31.54], [4.75, 5.9, 31.54], [3.82, 4.6, 29.21], [2.82, 7.18, 29.26], [1.9, 5.86, 26.96], [4.68, 6.03, 27.0], [3.78, 0.84, 36.22], [0.88, 0.84, 35.97], [5.72, 7.17, 33.89], [4.75, 2.1, 33.87], [3.78, 0.84, 31.54], [0.88, 0.84, 31.54], [5.71, 7.17, 29.24], [4.73, 2.11, 29.25], [3.65, 0.97, 27.02], [0.78, 0.8, 27.0]], "largest_force_eV_per_A": 0.033}, "notes_on_the_results": {"warnings": ["Alone, the slab of Si₃N₄ has states deep in its gap, as a face that isn't fully reconstructed does. Its bare levels, the dipole and the work may therefore be far from a real surface's, and so may the line-up where the crystals hardly bond."]}, "run_times": ["structure search with the learned potential PET-MAD and D3 (114 atoms): 247 s on 16 vCPUs (Intel Xeon).", "r²SCAN+rVV10 potentials and edges of a bulk crystal in our DFT code (14 atoms): 7 s on 16 vCPUs (AMD EPYC).", "HSE06 band edges of a bulk crystal in our DFT code (14 atoms): 12 s on 16 vCPUs (AMD EPYC).", "r²SCAN+rVV10 relaxation of a slab in our DFT code, 3 runs (30 to 114 atoms): 52 to 577 s each on 16 vCPUs (AMD EPYC, Intel Xeon).", "r²SCAN+rVV10 single point of a slab in our DFT code, 3 runs (30 to 114 atoms): 21 to 198 s each on 16 vCPUs (AMD EPYC, Intel Xeon)."]}